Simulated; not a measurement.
{"formula": "Pd13Sb2", "space_group": "P-1", "property": "orbital make-up of the electronic states", "method": {"name": "r²SCAN, with Löwdin's projections of the states", "program": "our DFT code", "known_error": "In our tests on 61 crystals, our DFT code and VASP agreed within 0.05 eV on a centre and 1 point on a share nine times in ten, but another choice of orbitals often changes a share by 10 to 60% of itself, and typically moves a centre by 0.1 eV, or by 0.3 for an early metal's d and 0.7 for a metal's p."}, "notes": ["Our DFT code projects the states on free atoms' orbitals, made orthogonal by Löwdin's method, and our own script averages over energy, so counts and shares are approximate.", "A shell's centre is the mean energy of the middle 80% of its filled states, over all its element's atoms, and its marks are the means around their 10% and 90% points. Its count includes its share of the bonds, so a formally empty shell has one too.", "Energies are from the Fermi level, and states are counted down to −12 eV, or −17 for Sb 5s and Sb 5p. A shell may have gaps between its marks, so its centre is a mean and needn't be a level. Weight in a distant band can pull a mark far out, and the centre too.", "Densities of states are of both spins, and are converged to about 5%, except beside narrow peaks and in dips. Those at the Fermi level are averaged over about 0.1 eV, so beside a steep edge they take in its tail.", "The rest of the states lies in shells that aren't named, such as most elements' outer s, or in no orbital, as between the atoms. Most metals' empty p shells aren't projected on, so their neighbours' counts and shares take in part of that weight.", "These states are calculated without spin–orbit coupling, which would split Sb 5p."], "structure": {"cell": {"a": 4.819, "b": 6.225, "c": 8.418, "alpha": 102.27, "beta": 105.57, "gamma": 97.68}, "sites": [["Pd", "1a", 0, 0, 0], ["Pd", "2i", 0.0018, 0.0033, 0.3324], ["Pd", "2i", 0.1986, 0.3965, 0.6003], ["Pd", "2i", 0.2012, 0.3989, 0.9336], ["Pd", "2i", 0.4026, 0.8009, 0.8666], ["Pd", "2i", 0.3993, 0.799, 0.2007], ["Pd", "2i", 0.3997, 0.8007, 0.5334], ["Sb", "2i", 0.1958, 0.4001, 0.2638]], "relaxed_in": "r²SCAN", "starting_structure": "a guess, made by putting other elements into another crystal's structure, and relaxing or resizing it with learned potentials"}, "values": {"filled_shells": {"Pd 4d": {"electrons_per_atom": 9.4, "centre_eV": -2.57, "lower_mark_eV": -4.6, "upper_mark_eV": -0.6}, "Sb 5s": {"electrons_per_atom": 1.5, "centre_eV": -10.36, "lower_mark_eV": -11.3, "upper_mark_eV": -3.0}, "Sb 5p": {"electrons_per_atom": 3.0, "centre_eV": -4.85, "lower_mark_eV": -6.2, "upper_mark_eV": -1.6}}, "states_at_the_fermi_level_per_eV_per_atom": 0.57, "mean_states_per_eV_per_atom_in_ranges_from_the_fermi_level": {"−1.5 to 0 eV": 1.54, "−0.3 to 0 eV": 1.12, "0 to 0.3 eV": 0.47, "0 to 1.5 eV": 0.38}, "shares_at_the_fermi_level_percent": {"Pd 4d": 81, "Sb 5p": 7, "Sb 5s": 3, "the rest": 10}, "states_at_the_fermi_level_per_eV_per_atom_of_its_element": {"Pd 4d": 0.54, "Sb 5s": 0.12, "Sb 5p": 0.29}}, "ground_state": {"method": "r²SCAN", "program": "our DFT code", "energy_above_hull_meV_per_atom": 0, "magnetic_order": "none"}, "notes_on_the_results": {"notes": ["Within 1.5 eV of the Fermi level the density of states, per eV and atom and averaged over about 0.1 eV, is highest (1.91) at the lower end of that range. Within 1.5 eV of the Fermi level it is lowest (0.31) at the upper end of that range."]}, "run_times": {"this_property": ["Our DFT code, r²SCAN single point with density of states (15 atoms, 240 k-points, 1,485-point k-mesh for the density of states): 2.4 min on 16 vCPUs (AMD EPYC)."]}}